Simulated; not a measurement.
{"series": "Ordered monolayers: R–SH → RS* + ½ H₂; bare Ru(0001); 2.27 molecules per nm²", "what_changes": "the tail", "about": "These values are gathered from the members' own records, and the series may have further members that aren't given here. A pair of members is compared in the methods that have both. The methods disagree on it if two put it in opposite orders, each by more than any stated margin, and it's otherwise too close to tell if one is within that margin. Signs are counted likewise. A percentage is null where the mean size is within the margin. Agreement between methods doesn't show that they're right.", "quantities": [{"quantity": "the energy of the equation, per molecule, in eV", "methods_and_checks": ["Plane-wave PAW DFT in VASP 6.6.1, at 0 K with no vibrations. rev-vdW-DF2 relaxed the structures, and r²SCAN+rVV10, optB88-vdW and BEEF-vdW are single points on those. These calculations missed our marks against measured monolayers, as their changes of work function are off by 69 to 87%, mostly too negative, and their energies are unchecked. A second, harder search of 55 random layers found a packing over 0.1 eV lower for 3 of them, by up to 0.3 eV (16%). It moved their changes of work function, which depend strongly on the packing, by about 0.14 eV (12%) on average, and by up to 1.6 eV."], "members": [{"member": "R = 1H,1H,2H,2H-perfluorohexyl", "rev-vdW-DF2": -2.59, "r²SCAN+rVV10": -2.88, "optB88-vdW": -2.68, "BEEF-vdW": -2.17}, {"member": "R = 1H,1H,2H,2H-perfluorodecyl", "rev-vdW-DF2": -2.81, "r²SCAN+rVV10": -3.15, "optB88-vdW": -3.1, "BEEF-vdW": -2.51}], "agreement": {"margin": 0.1, "all methods": {"on_each_member's_sign": {"agree": 2, "disagree": 0}, "on_each_pair's_order": {"agree": 1, "disagree": 0}}, "r²SCAN+rVV10 against rev-vdW-DF2": {"on_each_member's_sign": {"agree": 2, "disagree": 0}, "on_each_pair's_order": {"agree": 1, "disagree": 0}, "mean_difference": -0.315, "mean_absolute_difference_as_percent_of_the_mean_size": 11.7, "mean_absolute_difference_in_changes_between_members_as_percent_of_their_mean_size": 22.7}, "optB88-vdW against rev-vdW-DF2": {"on_each_member's_sign": {"agree": 2, "disagree": 0}, "on_each_pair's_order": {"agree": 1, "disagree": 0}, "mean_difference": -0.19, "mean_absolute_difference_as_percent_of_the_mean_size": 7.0, "mean_absolute_difference_in_changes_between_members_as_percent_of_their_mean_size": 90.9}, "BEEF-vdW against rev-vdW-DF2": {"on_each_member's_sign": {"agree": 2, "disagree": 0}, "on_each_pair's_order": {"agree": 1, "disagree": 0}, "mean_difference": 0.36, "mean_absolute_difference_as_percent_of_the_mean_size": 13.3, "mean_absolute_difference_in_changes_between_members_as_percent_of_their_mean_size": 54.5}}}, {"quantity": "the change of work function, in eV", "methods_and_checks": ["Plane-wave PAW DFT in VASP 6.6.1, at 0 K with no vibrations. rev-vdW-DF2 relaxed the structures, and r²SCAN+rVV10, optB88-vdW and BEEF-vdW are single points on those. These calculations missed our marks against measured monolayers, as their changes of work function are off by 69 to 87%, mostly too negative, and their energies are unchecked. A second, harder search of 55 random layers found a packing over 0.1 eV lower for 3 of them, by up to 0.3 eV (16%). It moved their changes of work function, which depend strongly on the packing, by about 0.14 eV (12%) on average, and by up to 1.6 eV."], "members": [{"member": "R = 1H,1H,2H,2H-perfluorohexyl", "rev-vdW-DF2": -1.11, "r²SCAN+rVV10": -1.12, "optB88-vdW": -1.08, "BEEF-vdW": -0.96}, {"member": "R = 1H,1H,2H,2H-perfluorodecyl", "rev-vdW-DF2": -0.36, "r²SCAN+rVV10": -0.37, "optB88-vdW": -0.33, "BEEF-vdW": -0.21}], "agreement": {"margin": 0.3, "all methods": {"on_each_member's_sign": {"agree": 1, "disagree": 0, "too_close_to_tell": 1}, "on_each_pair's_order": {"agree": 1, "disagree": 0}}, "r²SCAN+rVV10 against rev-vdW-DF2": {"on_each_member's_sign": {"agree": 2, "disagree": 0}, "on_each_pair's_order": {"agree": 1, "disagree": 0}, "mean_difference": -0.01, "mean_absolute_difference_as_percent_of_the_mean_size": 1.4, "mean_absolute_difference_in_changes_between_members_as_percent_of_their_mean_size": 0.0}, "optB88-vdW against rev-vdW-DF2": {"on_each_member's_sign": {"agree": 2, "disagree": 0}, "on_each_pair's_order": {"agree": 1, "disagree": 0}, "mean_difference": 0.03, "mean_absolute_difference_as_percent_of_the_mean_size": 4.1, "mean_absolute_difference_in_changes_between_members_as_percent_of_their_mean_size": 0.0}, "BEEF-vdW against rev-vdW-DF2": {"on_each_member's_sign": {"agree": 1, "disagree": 0, "too_close_to_tell": 1}, "on_each_pair's_order": {"agree": 1, "disagree": 0}, "mean_difference": 0.15, "mean_absolute_difference_as_percent_of_the_mean_size": 20.4, "mean_absolute_difference_in_changes_between_members_as_percent_of_their_mean_size": 0.0}}}]}